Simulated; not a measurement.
{"series": "Local modes of B on a site of C paired with another defect, in diamond", "what_changes": "the partner, with the pair's charge", "about": "These values are gathered from the members' own records, and the series may have further members that aren't given here. A pair of members is compared in the methods that have both. The methods disagree on it if two put it in opposite orders, each by more than any stated margin, and it's otherwise too close to tell if one is within that margin. Signs are counted likewise. A percentage is null where the mean size is within the margin. Agreement between methods doesn't show that they're right.", "quantities": [{"quantity": "the harmonic wavenumber of the highest local vibrational mode of the defect's light atoms and their neighbours, in cm⁻¹", "methods_and_checks": ["Plane-wave PAW DFT in VASP, by finite displacements, in cells of 64 to 224 sites. Each method relaxes the defect itself, on one fixed lattice. A mode counts as local only outside the host's phonon bands, so a defect with none may still vibrate faster than one whose mode lies in a gap between them. Another method's value is for the mode that is highest in r²SCAN, though it may not be that method's own highest. It's r²SCAN's value times their ratio, which may be from a smaller cell or fewer k-points. A small v is a vacancy. For modes of heavier atoms, r²SCAN passed a check against 45 measured lines in semiconductors, with none in an oxide. It found no mode for one. Its harmonic values of the rest were 2.0% off on average and 9% at worst, and its changes between defects in one host were 8% off, with the right sign in 269 of the 270 that were over 3%. HSE06 was about 2% off, and PBEsol and RPBE 3 to 4% too low."], "members": [{"member": "B_C–Be_C(0)", "note": "In r²SCAN no such mode was found."}, {"member": "B_C–B_C(0)", "note": "In r²SCAN no such mode was found."}, {"member": "B_C–N_C(-1)", "note": "In r²SCAN no such mode was found."}, {"member": "B_C–O_C(-2)", "note": "In r²SCAN no such mode was found."}, {"member": "B_C–Mg_C(+1)", "note": "In r²SCAN it lies 2% above the host's phonon bands. The light atom with the largest share is B (26%), which is nearest to C at 1.52 Å and C at 1.52 Å.", "r²SCAN": 1379.0, "HSE06": 1393.0, "PBEsol": 1356.0, "RPBE": 1365.0}, {"member": "B_C–Mg_C(-1)", "note": "In r²SCAN it lies 3% above the host's phonon bands. The light atom with the largest share is B (33%), which is nearest to C at 1.51 Å and C at 1.51 Å.", "r²SCAN": 1395.0, "HSE06": 1408.0, "PBEsol": 1375.0, "RPBE": 1384.0}, {"member": "B_C–Mg_C(0)", "note": "In r²SCAN it lies 4% above the host's phonon bands. The light atom with the largest share is B (32%), which is nearest to C at 1.51 Å and C at 1.52 Å.", "r²SCAN": 1400.0, "HSE06": 1414.0, "PBEsol": 1377.0, "RPBE": 1386.0}, {"member": "Al_C–B_C(+1)", "note": "In r²SCAN it lies 2% above the host's phonon bands. The light atom with the largest share is B (28%), which is nearest to C at 1.52 Å and C at 1.52 Å.", "r²SCAN": 1374.0, "HSE06": 1390.0, "PBEsol": 1354.0, "RPBE": 1363.0}, {"member": "Al_C–B_C(-1)", "note": "In r²SCAN no such mode was found."}, {"member": "Al_C–B_C(0)", "note": "In r²SCAN it lies 2% above the host's phonon bands. The light atom with the largest share is B (27%), which is nearest to C at 1.52 Å and C at 1.52 Å.", "r²SCAN": 1376.0, "HSE06": 1392.0, "PBEsol": 1358.0, "RPBE": 1367.0}, {"member": "B_C–Si_C(+1)", "note": "In r²SCAN no such mode was found."}, {"member": "B_C–Ge_C(+1)", "note": "In r²SCAN no such mode was found."}, {"member": "B_C–Ge_C(0)", "note": "In r²SCAN no such mode was found."}, {"member": "B_C–Sn_C(+1)", "note": "In r²SCAN no such mode was found."}, {"member": "B_C–Sn_C(0)", "note": "In r²SCAN no such mode was found."}], "agreement": {"margin": 10.0, "all methods": {"on_each_member's_sign": {"agree": 5, "disagree": 0}, "on_each_pair's_order": {"agree": 6, "disagree": 0, "too_close_to_tell": 4}}, "HSE06 against r²SCAN": {"on_each_member's_sign": {"agree": 5, "disagree": 0}, "on_each_pair's_order": {"agree": 6, "disagree": 0, "too_close_to_tell": 4}, "mean_difference": 14.6, "mean_absolute_difference_as_percent_of_the_mean_size": 1.1, "mean_absolute_difference_in_changes_between_members_as_percent_of_their_mean_size": 11.3}, "PBEsol against r²SCAN": {"on_each_member's_sign": {"agree": 5, "disagree": 0}, "on_each_pair's_order": {"agree": 6, "disagree": 0, "too_close_to_tell": 4}, "mean_difference": -20.8, "mean_absolute_difference_as_percent_of_the_mean_size": 1.5, "mean_absolute_difference_in_changes_between_members_as_percent_of_their_mean_size": 18.3}, "RPBE against r²SCAN": {"on_each_member's_sign": {"agree": 5, "disagree": 0}, "on_each_pair's_order": {"agree": 6, "disagree": 0, "too_close_to_tell": 4}, "mean_difference": -11.8, "mean_absolute_difference_as_percent_of_the_mean_size": 0.9, "mean_absolute_difference_in_changes_between_members_as_percent_of_their_mean_size": 18.3}}}]}